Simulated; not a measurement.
{"series": "Ordered monolayers: R = butyl; Si–H* + R–CH=CH₂ → Si–CH₂CH₂R*", "what_changes": "the face", "about": "These values are gathered from the members' own records, and the series may have further members that aren't given here. A pair of members is compared in the methods that have both. The methods disagree on it if two put it in opposite orders, each by more than any stated margin, and it's otherwise too close to tell if one is within that margin. Signs are counted likewise. A percentage is null where the mean size is within the margin. Agreement between methods doesn't show that they're right.", "quantities": [{"quantity": "the energy of the equation, per molecule, in eV", "methods_and_checks": ["Plane-wave PAW DFT in VASP 6.6.1, at 0 K with no vibrations. rev-vdW-DF2 relaxed the structures, and r²SCAN+rVV10, optB88-vdW and BEEF-vdW are single points on those. Each member's value is that of its density nearest to close packing, of up to three, leaving out any so crowded that a sparser layer is over 0.1 eV lower per molecule and lower even per area, and if possible any with an unbound molecule. Its note gives that density, which also moves its values. These calculations missed our marks against measured monolayers, as their changes of work function are off by 69 to 87%, mostly too negative, and their energies are unchecked. A second, harder search of 55 random layers found a packing over 0.1 eV lower for 3 of them, by up to 0.3 eV (16%). It moved their changes of work function, which depend strongly on the packing, by about 0.14 eV (12%) on average, and by up to 1.6 eV."], "members": [{"member": "Si(100)-(2×1), with one H on each dimer atom", "note": "At 3.38 molecules per nm².", "rev-vdW-DF2": -1.71, "r²SCAN+rVV10": -1.79, "optB88-vdW": -1.84, "BEEF-vdW": -1.37}, {"member": "Si(110), with one H on each top Si atom", "note": "At 4.79 molecules per nm².", "rev-vdW-DF2": -1.66, "r²SCAN+rVV10": -1.72, "optB88-vdW": -1.78, "BEEF-vdW": -1.38}, {"member": "Si(111), with one H on each top Si atom", "note": "At 3.91 molecules per nm².", "rev-vdW-DF2": -1.67, "r²SCAN+rVV10": -1.74, "optB88-vdW": -1.79, "BEEF-vdW": -1.39}], "agreement": {"margin": 0.1, "all methods": {"on_each_member's_sign": {"agree": 3, "disagree": 0}, "on_each_pair's_order": {"agree": 0, "disagree": 0, "too_close_to_tell": 3}}, "r²SCAN+rVV10 against rev-vdW-DF2": {"on_each_member's_sign": {"agree": 3, "disagree": 0}, "on_each_pair's_order": {"agree": 0, "disagree": 0, "too_close_to_tell": 3}, "mean_difference": -0.07, "mean_absolute_difference_as_percent_of_the_mean_size": 4.2, "mean_absolute_difference_in_changes_between_members_as_percent_of_their_mean_size": null}, "optB88-vdW against rev-vdW-DF2": {"on_each_member's_sign": {"agree": 3, "disagree": 0}, "on_each_pair's_order": {"agree": 0, "disagree": 0, "too_close_to_tell": 3}, "mean_difference": -0.123, "mean_absolute_difference_as_percent_of_the_mean_size": 7.3, "mean_absolute_difference_in_changes_between_members_as_percent_of_their_mean_size": null}, "BEEF-vdW against rev-vdW-DF2": {"on_each_member's_sign": {"agree": 3, "disagree": 0}, "on_each_pair's_order": {"agree": 0, "disagree": 0, "too_close_to_tell": 3}, "mean_difference": 0.3, "mean_absolute_difference_as_percent_of_the_mean_size": 17.9, "mean_absolute_difference_in_changes_between_members_as_percent_of_their_mean_size": null}}}, {"quantity": "the change of work function, in eV", "methods_and_checks": ["Plane-wave PAW DFT in VASP 6.6.1, at 0 K with no vibrations. rev-vdW-DF2 relaxed the structures, and r²SCAN+rVV10, optB88-vdW and BEEF-vdW are single points on those. Each member's value is that of its density nearest to close packing, of up to three, leaving out any so crowded that a sparser layer is over 0.1 eV lower per molecule and lower even per area, and if possible any with an unbound molecule. Its note gives that density, which also moves its values. These calculations missed our marks against measured monolayers, as their changes of work function are off by 69 to 87%, mostly too negative, and their energies are unchecked. A second, harder search of 55 random layers found a packing over 0.1 eV lower for 3 of them, by up to 0.3 eV (16%). It moved their changes of work function, which depend strongly on the packing, by about 0.14 eV (12%) on average, and by up to 1.6 eV."], "members": [{"member": "Si(100)-(2×1), with one H on each dimer atom", "note": "At 3.38 molecules per nm².", "rev-vdW-DF2": -0.7, "r²SCAN+rVV10": -0.7, "optB88-vdW": -0.7, "BEEF-vdW": -0.7}, {"member": "Si(110), with one H on each top Si atom", "note": "At 4.79 molecules per nm².", "rev-vdW-DF2": -0.7, "r²SCAN+rVV10": -0.7, "optB88-vdW": -0.69, "BEEF-vdW": -0.68}, {"member": "Si(111), with one H on each top Si atom", "note": "At 3.91 molecules per nm².", "rev-vdW-DF2": -0.73, "r²SCAN+rVV10": -0.73, "optB88-vdW": -0.73, "BEEF-vdW": -0.72}], "agreement": {"margin": 0.3, "all methods": {"on_each_member's_sign": {"agree": 3, "disagree": 0}, "on_each_pair's_order": {"agree": 0, "disagree": 0, "too_close_to_tell": 3}}, "r²SCAN+rVV10 against rev-vdW-DF2": {"on_each_member's_sign": {"agree": 3, "disagree": 0}, "on_each_pair's_order": {"agree": 0, "disagree": 0, "too_close_to_tell": 3}, "mean_difference": 0.0, "mean_absolute_difference_as_percent_of_the_mean_size": 0.0, "mean_absolute_difference_in_changes_between_members_as_percent_of_their_mean_size": null}, "optB88-vdW against rev-vdW-DF2": {"on_each_member's_sign": {"agree": 3, "disagree": 0}, "on_each_pair's_order": {"agree": 0, "disagree": 0, "too_close_to_tell": 3}, "mean_difference": 0.00333, "mean_absolute_difference_as_percent_of_the_mean_size": 0.5, "mean_absolute_difference_in_changes_between_members_as_percent_of_their_mean_size": null}, "BEEF-vdW against rev-vdW-DF2": {"on_each_member's_sign": {"agree": 3, "disagree": 0}, "on_each_pair's_order": {"agree": 0, "disagree": 0, "too_close_to_tell": 3}, "mean_difference": 0.01, "mean_absolute_difference_as_percent_of_the_mean_size": 1.4, "mean_absolute_difference_in_changes_between_members_as_percent_of_their_mean_size": null}}}]}